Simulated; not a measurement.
{"series": "Single impacts of Ar at 25 eV on bare Cu(111), along the normal", "what_changes": "the aim", "about": "These values are gathered from the members' own records, and the series may have further members that aren't given here. A pair of members is compared in the methods that have both. The methods disagree on it if two put it in opposite orders, each by more than any stated margin, and it's otherwise too close to tell if one is within that margin. Signs are counted likewise. A percentage is null where the mean size is within the margin. Agreement between methods doesn't show that they're right.", "quantities": [{"quantity": "the share of its energy that the projectile takes away, in %", "methods_and_checks": ["Each value is from one trajectory of a neutral atom into a slab at rest, by Born–Oppenheimer dynamics in VASP in the functional that is named. In r²SCAN this method passed our check against measured scattering and trapping of noble gases on Pt and W, which doesn't test damage or sputtering. The periodic cells are small, which can change what leaves and the damage. Such cells were tested against much larger ones with Ar, on a learned potential. Where either cell lost an atom off its top, both lost as many in about 70%. The counts of broken bonds differed by 28% of their mean. Bonds are judged by distance."], "members": [{"member": "a point 0.1 Å from the highest Cu atom", "note": "In r²SCAN: The Ar is reflected, and keeps 3.28 eV (13.1% of its energy). Nothing else leaves within 538 fs. No bond is left broken or new. Its own record lists a doubt.", "r²SCAN": 13.1}, {"member": "a point 0.1 Å from the middle of the widest gap between the top atoms", "note": "In r²SCAN: The Ar is reflected, and keeps 2.17 eV (8.7% of its energy). Nothing else leaves within 244 fs. No bond is left broken or new.", "r²SCAN": 8.7}, {"member": "point 1 of an evenly scattered sequence", "note": "In r²SCAN: The Ar is reflected, and keeps 5.26 eV (21.0% of its energy). Nothing else leaves within 542 fs. No bond is left broken or new.", "r²SCAN": 21.0}, {"member": "point 2 of an evenly scattered sequence", "note": "In r²SCAN: The Ar is reflected, and keeps 1.26 eV (5.1% of its energy). Nothing else leaves within 546 fs. No bond is left broken or new.", "r²SCAN": 5.1}]}, {"quantity": "the projectile's greatest depth beneath the host's highest atom, in Å", "methods_and_checks": ["Each value is from one trajectory of a neutral atom into a slab at rest, by Born–Oppenheimer dynamics in VASP in the functional that is named. In r²SCAN this method passed our check against measured scattering and trapping of noble gases on Pt and W, which doesn't test damage or sputtering."], "members": [{"member": "a point 0.1 Å from the highest Cu atom", "note": "Its own record lists a doubt.", "r²SCAN": -1.22}, {"member": "a point 0.1 Å from the middle of the widest gap between the top atoms", "r²SCAN": -0.15}, {"member": "point 1 of an evenly scattered sequence", "r²SCAN": -0.9}, {"member": "point 2 of an evenly scattered sequence", "r²SCAN": -0.16}]}, {"quantity": "the greatest kinetic energy of any of the slab's atoms, in eV", "methods_and_checks": ["Each value is from one trajectory of a neutral atom into a slab at rest, by Born–Oppenheimer dynamics in VASP in the functional that is named. In r²SCAN this method passed our check against measured scattering and trapping of noble gases on Pt and W, which doesn't test damage or sputtering."], "members": [{"member": "a point 0.1 Å from the highest Cu atom", "note": "Its own record lists a doubt.", "r²SCAN": 18.47}, {"member": "a point 0.1 Å from the middle of the widest gap between the top atoms", "r²SCAN": 5.26}, {"member": "point 1 of an evenly scattered sequence", "r²SCAN": 12.65}, {"member": "point 2 of an evenly scattered sequence", "r²SCAN": 5.27}]}, {"quantity": "the potential energy at the step with the greatest force on the projectile, in eV", "methods_and_checks": ["Single points in VASP on structures from one r²SCAN trajectory for each member, counted from the slab at rest and the projectile far away. All the methods share those structures, and what an impact leaves is partly chance, so their agreement doesn't make a jump between members a trend. No such energy has been checked against a measurement."], "members": [{"member": "a point 0.1 Å from the highest Cu atom", "note": "Its own record lists a doubt.", "r²SCAN": 16.06, "r²SCAN+rVV10": 15.86, "PBEsol": 15.45, "RPBE": 16.99}, {"member": "a point 0.1 Å from the middle of the widest gap between the top atoms", "r²SCAN": 13.14, "r²SCAN+rVV10": 12.91, "PBEsol": 12.36, "RPBE": 14.48}, {"member": "point 1 of an evenly scattered sequence", "r²SCAN": 13.87, "r²SCAN+rVV10": 13.66, "PBEsol": 13.22, "RPBE": 14.94}, {"member": "point 2 of an evenly scattered sequence", "r²SCAN": 13.23, "r²SCAN+rVV10": 13.0, "PBEsol": 12.44, "RPBE": 14.57}], "agreement": {"margin": 0.2, "all methods": {"on_each_member's_sign": {"agree": 4, "disagree": 0}, "on_each_pair's_order": {"agree": 5, "disagree": 0, "too_close_to_tell": 1}}, "r²SCAN+rVV10 against r²SCAN": {"on_each_member's_sign": {"agree": 4, "disagree": 0}, "on_each_pair's_order": {"agree": 5, "disagree": 0, "too_close_to_tell": 1}, "mean_difference": -0.217, "mean_absolute_difference_as_percent_of_the_mean_size": 1.5, "mean_absolute_difference_in_changes_between_members_as_percent_of_their_mean_size": 1.2}, "PBEsol against r²SCAN": {"on_each_member's_sign": {"agree": 4, "disagree": 0}, "on_each_pair's_order": {"agree": 5, "disagree": 0, "too_close_to_tell": 1}, "mean_difference": -0.708, "mean_absolute_difference_as_percent_of_the_mean_size": 5.0, "mean_absolute_difference_in_changes_between_members_as_percent_of_their_mean_size": 7.1}, "RPBE against r²SCAN": {"on_each_member's_sign": {"agree": 4, "disagree": 0}, "on_each_pair's_order": {"agree": 5, "disagree": 0, "too_close_to_tell": 1}, "mean_difference": 1.17, "mean_absolute_difference_as_percent_of_the_mean_size": 8.3, "mean_absolute_difference_in_changes_between_members_as_percent_of_their_mean_size": 16.0}}}]}